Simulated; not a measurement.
{"title": "Diffusion of Ar through TiN, as an interstitial", "series": ["Ar in conducting nitrides, between the sites", "Light impurities in TiN, between the sites"], "method": "Plane-wave PAW DFT in VASP 6.6.1, in a neutral periodic cell of the ideal crystal, of fixed size, with no spin–orbit coupling. The supercells have no spin, though PBEsol tested the guest's main structures for a moment. The learned potentials PET-OMat-S 1.0 and PET-MAD-S 1.6 proposed structures and shaped the optimiser's steps, and give none of the values. r²SCAN relaxed them with quicker settings: a coarse 2×2×2 k-mesh, a smearing of 0.2 eV, a cutoff of 400 eV, and softer PAW datasets, some with fewer semicore shells. Those also gave the guest's force constants, by central differences with the host held still. Its final energies are single points at 500 eV, with the recommended or harder datasets, on a 5×5×5 mesh in the coarse mesh's density (Harris's energy), extrapolated from a smearing of 0.1 eV to none. For those each structure was given any symmetry that it had within 0.1 Å, and stretched to those datasets' lattice, which was relaxed at 800 eV. r²SCAN+rVV10, PBEsol and RPBE gave single points at those structures on the coarse mesh, stretched to each one's own lattice (for r²SCAN+rVV10 only to first order, by the pressure), and take r²SCAN's correction for the mesh and its force constants. Each relaxed its own gases and elements.", "search": "Between them the potentials found 17 forms and tried 138 paths. r²SCAN's runs on those that could matter numbered 19 for single points, 3 for relaxations and 1 for searches for saddles. Each new saddle that converged was followed down to its ends. Twenty random cases were searched again, harder and from another seed but with the same potentials. They gave no path that was over 0.02 eV (1%) lower. The guest may push out a host atom that stays near, but the crystal has no other defect. In a real film, grain boundaries are often much faster than the lattice.", "definitions": "A migration barrier is the highest saddle of the lowest path found on which the guest can travel without end in those directions, over its lowest form. Directions are on the conventional cell's three axes. The diffusivity is a lone interstitial's, from harmonic transition-state theory for each hop found, summed over the crystal's network of them. It counts only the guest's own vibrations, and leaves out the host's, tunnelling, recrossing, expansion, melting and changes of phase. The theory fails where a barrier is under a few kT, and an error of 0.1 eV is 0.75 decades at 400 °C. The activation energy and D₀ are those of the tangent to ln D against 1/kT. The permeability is the interstitials' steady flux times a film's thickness, with 1 bar of each named gas on one side and no guest on the other. It assumes a dilute solution, surfaces in equilibrium with the gases, and that no compound of the guest forms, so under a reactive gas it's only a coefficient, to be scaled down to the guest's real activity. A relaxation volume is the defect's swelling of the crystal at a fixed shape: the rise in the cell's pressure times its volume, over the bulk modulus for an even scaling of the perfect crystal. A free crystal's can differ much where the crystal is anisotropic or its atoms shift under pressure, and a small one even in sign. The strain energy is roughly what the even swelling would release, and hasn't been taken off.", "known_errors": "We found no sound measurement for this sort of guest and host, so these values are unchecked. In tests, a still finer mesh moved barriers by up to 0.04 eV (3%) in eight cases, harder datasets at 600 eV by up to 0.01 eV (1%) in six, and a self-consistent density by as much in five. The fine mesh's own correction can be 0.2 eV (about 10%), so the path that the coarse one chose may not be quite the lowest. The cell's size wasn't tested. Relaxation volumes come from the coarse mesh, and were up to 12% off for five interstitials, and probably about 20% for copper's vacancy, though one doubtful test gave 50%. A hop that seemed to lie well under the highest had only one single point, which can miss its top.", "doubts": ["Some of these results are doubtful; see the notes after them."], "host": {"name": "TiN", "structure": "rock salt", "space_group": "Fm-3m (225)", "r²SCAN lattice constants, Å": [4.239, 4.239, 4.239], "r²SCAN bulk modulus, under a uniform stretch with no relaxation, GPa": 293, "supercell": "128 sites, about 12 Å or more from their images", "formation energy, eV per atom": {"r²SCAN": -1.93, "r²SCAN+rVV10": -2.02, "PBEsol": -1.93, "RPBE": -1.51}, "r²SCAN mean Bader charges, e": {"Ti": 1.81, "N": -1.81}}, "traps": "In r²SCAN, the N vacancy binds this guest by 6.62 eV. In r²SCAN, the Ti vacancy binds this guest by 6.59 eV. With vacancies in equilibrium, r²SCAN has at most about 10^-25 of the guests as interstitials at 400 °C. So a measured diffusivity would be that much lower, unless the guest moves faster with vacancies, which wasn't calculated. Such traps lower the effective diffusivity, but not the steady permeation by interstitials.", "values": {"migration barrier in all three dimensions, eV": {"static": {"r²SCAN": 1.55, "r²SCAN+rVV10": 1.56, "PBEsol": 1.77, "RPBE": 1.61}, "with zero-point energies": {"r²SCAN": 1.55, "r²SCAN+rVV10": 1.56, "PBEsol": 1.77, "RPBE": 1.61}}, "agreement": "r²SCAN, r²SCAN+rVV10, PBEsol and RPBE put the lowest static barrier from 1.55 to 1.77 eV, a spread of 14% of r²SCAN's value.", "diffusivity": {"log₁₀ D, with D in m²/s": {"100 °C": {"r²SCAN": -28.8, "r²SCAN+rVV10": -29.0, "PBEsol": -31.9, "RPBE": -29.7}, "400 °C": {"r²SCAN": -19.5, "r²SCAN+rVV10": -19.6, "PBEsol": -21.2, "RPBE": -20.0}, "800 °C": {"r²SCAN": -15.2, "r²SCAN+rVV10": -15.2, "PBEsol": -16.2, "RPBE": -15.5}}, "activation energy at 400 °C, eV": {"r²SCAN": 1.55, "r²SCAN+rVV10": 1.56, "PBEsol": 1.78, "RPBE": 1.61}, "log₁₀ D₀ at 400 °C, with D₀ in m²/s": {"r²SCAN": -7.9, "r²SCAN+rVV10": -7.9, "PBEsol": -7.9, "RPBE": -7.9}}, "log₁₀ of the permeability, in atoms m⁻¹ s⁻¹": {"under Ar": {"100 °C": {"r²SCAN": -205.9, "r²SCAN+rVV10": -205.7, "PBEsol": -200.6, "RPBE": -199.3}, "400 °C": {"r²SCAN": -107.3, "r²SCAN+rVV10": -107.3, "PBEsol": -104.4, "RPBE": -103.7}, "800 °C": {"r²SCAN": -61.6, "r²SCAN+rVV10": -61.6, "PBEsol": -59.8, "RPBE": -59.3}}}}, "the lowest form, in r²SCAN": {"form": "The guest is on a site of N, 0.22 Å from its centre. An atom of N (2.3 Å from the guest) lies off the sites, or shares one.", "guest's nearest atoms' distances, Å": {"N": [2.31, 2.77, 2.86, 2.86, 2.89, 2.89], "Ti": [2.33, 2.33, 2.41, 2.44, 2.6, 2.6]}, "guest's Bader charge, e": -0.2, "guest's Bader volume, Å³": 13.5, "quanta of the guest's vibrations, meV": [30, 35, 42], "relaxation volume, Å³": 25.0, "strain energy of the fixed cell, eV": 0.47, "atoms around the guest (x y z from it, Å)": "N 0.26 -1.62 1.62; Ti 0.02 -0.16 -2.32; Ti 0.02 2.32 0.16; Ti -2.40 -0.19 0.19; Ti 2.43 -0.17 0.17; Ti 0.04 -2.59 -0.05; Ti 0.04 0.05 2.59; N 0.01 1.96 -1.96; N -2.09 -0.16 -1.95; N -2.09 1.95 0.16; N 2.12 1.96 0.15; N 2.12 -0.15 -1.96; N 0.02 2.01 2.27; N 0.02 -2.27 -2.01; N -2.07 -2.28 0.15; N -2.07 -0.15 2.28; N 2.19 -0.09 2.29; N 2.19 -2.29 0.09; Ti -2.09 1.95 -1.95; Ti 2.12 1.95 -1.95"}, "the highest saddle for travel in all three dimensions, in r²SCAN": {"on a hop in which": "an atom of N moves 1.26 Å and the guest moves 1.23 Å", "form": "The guest lies 1.3 Å from the nearest site, which is one of N. Site with no atom of its own within 0.7 Å: N (1.3 Å from the guest). An atom of N (2.1 Å from the guest) lies off the sites, or shares one.", "guest's nearest atoms' distances, Å": {"N": [2.09, 2.3, 2.3, 2.3], "Ti": [2.17, 2.17, 2.17, 2.46]}, "guest's Bader charge, e": -0.22, "guest's Bader volume, Å³": 11.6, "quanta of the guest's vibrations across the path, meV": [55, 55], "relaxation volume, Å³": 27.4, "strain energy of the fixed cell, eV": 0.56, "atoms around the guest (x y z from it, Å)": "N -1.21 -1.21 -1.21; Ti -0.91 -0.91 1.75; Ti -0.91 1.75 -0.91; Ti 1.75 -0.91 -0.91; N -0.84 1.51 1.51; N 1.51 -0.84 1.51; N 1.51 1.51 -0.84; Ti 1.42 1.42 1.42; Ti -2.98 -0.77 -0.77; Ti -0.77 -2.98 -0.77; Ti -0.77 -0.77 -2.98; N 1.38 -2.90 -0.75; N -2.90 1.38 -0.75; N 1.38 -0.75 -2.90; N -0.75 1.38 -2.90; N -2.90 -0.75 1.38; N -0.75 -2.90 1.38; Ti -2.87 1.38 1.38; Ti 1.38 -2.87 1.38; Ti 1.38 1.38 -2.87"}, "path": {"about": "These hops can be repeated without end, with any steps between forms that differ by under 0.35 Å, which are taken to have no barrier and aren't listed. Energies here are r²SCAN's with the quicker settings, which can be 0.1 eV or more off, over form A, which is the lowest. A form with no energy wasn't fully relaxed in DFT, and its shape may be a learned potential's.", "forms": {"A": {"energy, eV": 0.0, "form": "The guest is on a site of N, 0.22 Å from its centre. An atom of N (2.3 Å from the guest) lies off the sites, or shares one.", "guest's nearest atoms' distances, Å": {"N": [2.31, 2.77, 2.86, 2.86, 2.89, 2.89], "Ti": [2.33, 2.33, 2.41, 2.44, 2.6, 2.6]}}, "B": {"energy, eV": 0.0, "form": "The guest is on a site of N, 0.18 Å from its centre. Site with no atom of its own within 0.7 Å: N (3.2 Å from the guest). An atom of N (2.3 Å from the guest) lies off the sites, or shares one. An atom of N (3.7 Å from the guest) lies off the sites, or shares one.", "guest's nearest atoms' distances, Å": {"N": [2.32, 2.8, 2.9, 2.9, 2.9, 2.9], "Ti": [2.35, 2.35, 2.43, 2.43, 2.57, 2.57]}}, "C": {"energy, eV": 0.14, "form": "The guest is on a site of N, 0.55 Å from its centre. An atom of N (2.2 Å from the guest) lies off the sites, or shares one.", "guest's nearest atoms' distances, Å": {"N": [2.21, 2.6, 2.6, 2.6], "Ti": [2.23, 2.23, 2.23, 2.69, 2.69, 2.69]}}, "D": {"energy, eV": null, "form": "The guest lies 1.78 Å from the nearest site, which is one of N.", "guest's nearest atoms' distances, Å": {"N": [2.18, 2.21, 2.22, 2.22], "Ti": [2.19, 2.2, 2.21, 2.23]}}}, "hops": [{"from": "B", "to": "C", "top, eV": null, "note": "No saddle was shown to join these forms. The path is a learned potential's or a straight one, which DFT checked only by single points."}, {"from": "C", "to": "D", "in which": "an atom of N moves 1.26 Å and the guest moves 1.23 Å", "top, eV": 1.57}, {"from": "D", "to": "C", "in which": "an atom of N moves 1.26 Å and the guest moves 1.23 Å", "top, eV": 1.57}, {"from": "C", "to": "B", "top, eV": null, "note": "No saddle was shown to join these forms. The path is a learned potential's or a straight one, which DFT checked only by single points."}]}, "notes_on_the_results": {"doubts": ["The fixed cell holds 0.47 eV of strain with the lowest interstitial, and in a larger one its energy would probably be lower by half of that or more.", "The fixed cell holds 0.56 eV of strain with the highest saddle, and in a larger one its energy would probably be lower by half of that or more."]}, "run_times": ["a perfect crystal, relaxed in r²SCAN in VASP, 3 runs (2 atoms): 111 to 251 s each on 32 vCPUs (AMD EPYC).", "a perfect crystal, relaxed in PBEsol in VASP, 2 runs (2 atoms): 52 to 151 s each on 32 vCPUs (AMD EPYC).", "a perfect crystal, relaxed in RPBE in VASP, 2 runs (2 atoms): 71 to 138 s each on 32 vCPUs (AMD EPYC).", "a perfect crystal, relaxed in r²SCAN+rVV10 in VASP, 2 runs (2 atoms): 106 to 262 s each on 32 vCPUs (AMD EPYC).", "a reference gas, relaxed in r²SCAN in VASP, with its vibrations, 2 runs (1 to 2 atoms): 55 to 351 s each on 16 vCPUs (AMD EPYC).", "a reference gas, relaxed in PBEsol in VASP, with its vibrations, 2 runs (1 to 2 atoms): 25 to 131 s each on 16 vCPUs (AMD EPYC, Intel Xeon).", "a reference gas, relaxed in RPBE in VASP, with its vibrations, 2 runs (1 to 2 atoms): 31 to 185 s each on 16 vCPUs (AMD EPYC).", "a reference gas, relaxed in r²SCAN+rVV10 in VASP, with its vibrations, 2 runs (1 to 2 atoms): 80 to 1,448 s each on 16 vCPUs (AMD EPYC, Intel Xeon).", "single points in r²SCAN and r²SCAN+rVV10 in VASP, with Bader charges by critic2, and r²SCAN's levels on the fine mesh, 4 runs (128 to 129 atoms): 3,212 to 6,406 s each on 32 vCPUs (AMD EPYC).", "a PBEsol single point in VASP, on the coarse mesh, 4 runs (128 to 129 atoms): 929 to 1,138 s each on 16 vCPUs (AMD EPYC, Intel Xeon).", "a RPBE single point in VASP, on the coarse mesh, 4 runs (128 to 129 atoms): 922 to 1,544 s each on 16 vCPUs (AMD EPYC, Intel Xeon).", "a search for forms and paths with the learned potential PET-OMat-S 1.0, which only proposes structures (129 atoms): 717 s on 8 vCPUs (Intel Xeon).", "a search for forms and paths with the learned potential PET-MAD-S 1.6, which only proposes structures (129 atoms): 5,954 s on 8 vCPUs (AMD EPYC).", "the choice of the next runs, with any further paths from the learned potential PET-OMat-S 1.0, 3 runs: 2 to 5 s each on 4 vCPUs (AMD EPYC, Intel Xeon).", "a r²SCAN single point in VASP, to screen a proposed structure, 19 runs (129 atoms): 749 to 1,617 s each on 16 vCPUs (AMD EPYC, Intel Xeon).", "a r²SCAN relaxation in VASP, with the guest's force constants, 3 runs (129 atoms): 3,041 to 6,267 s each on 32 vCPUs (AMD EPYC, Intel Xeon).", "a r²SCAN search for a saddle in VASP, with the guest's force constants and a descent to its ends (129 atoms): 23,973 s on 32 vCPUs (AMD EPYC).", "PBEsol single points in VASP, with and without spin, 2 runs (129 atoms): 2,634 to 2,819 s each on 16 vCPUs (AMD EPYC, Intel Xeon)."]}